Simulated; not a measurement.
{"formula": "Ti5WMn6", "space_group": "Cmmm", "property": "magnetic ground state among collinear orders", "method": {"name": "r²SCAN", "program": "dft", "known_error": "On metals of V to Ni other than oxides and halides in our tests, it told rightly whether a magnet has a net moment or is an antiferromagnet in 82 of 96, made strong magnets' net moments 14% too large on average, and gave moments to 13 of 22 that have no magnetic order. Its competing phases and elements may have used any of our builds. Put on one zero, their energies agreed within 0.13 meV per atom in nine of ten, but about one magnetic run in fifty ended in another state."}, "notes": ["The moments are spins alone, and a site's is that within a sphere whose radius is about 0.4 of its atom's shortest bond.", "A label such as Ti1 counts that element's sites, in the structure's order.", "The values with spin–orbit coupling rest on a further run, with no atom moved and the spins started along c. All the others leave it out.", "Moments that are too large can reverse the polarisation's sign, as they do in iron.", "In our tests r²SCAN made most magnetic metals' net moments too large, a few by over half. A weak moment can be several times too large, and even a large one may not be real."], "caution": "Some of these results are doubtful; see the notes after them.", "structure": {"cell": {"a": 4.226, "b": 12.652, "c": 5.963}, "sites": [["Ti", "2a", 0, 0, 0], ["Ti", "4i", 0, 0.3332, 0], ["Ti", "4j", 0, 0.3321, 0.5], ["W", "2d", 0, 0, 0.5], ["Mn", "4l", 0, 0.5, 0.2547], ["Mn", "8n", 0, 0.1647, 0.252]], "relaxed_in": "r²SCAN", "starting_structure": "a guess, made by putting other elements into another crystal's structure, and relaxing or resizing it with learned potentials"}, "values": {"magnetic_order": "ferrimagnetic", "kind_of_order_is_decided_in_this_method": true, "net_moment_μB_per_formula_unit": 3.0, "magnetisation_T": 0.22, "site_moments_μB": {"Ti1": -0.54, "Ti2": -0.56, "Ti3": -0.55, "W": -0.48, "Mn1": 1.14, "Mn2": 1.29}, "spin_polarisation_at_fermi_level_percent": -75, "with_spin_orbit": {"sizes_of_spin_moments_μB": {"Ti": 0.57, "W": 0.49, "Mn": {"from": 1.17, "to": 1.33}}, "net_spin_moment_μB_per_formula_unit": 3.05}, "without_it_on_the_same_k_points": {"sizes_of_spin_moments_μB": {"Ti": 0.57, "W": 0.5, "Mn": {"from": 1.17, "to": 1.33}}, "net_spin_moment_μB_per_formula_unit": 3.04}, "list_of_orders": [{"order": "the ground state's order (spins opposed in all of the Mn2–W pairs at 2.55 Å, all of the Mn2–Ti3 pairs at 2.58 Å, none of the Mn1–Mn1 pairs at 2.92 Å and none of the Mn2–Mn2 pairs at 2.96 Å)", "energy_meV_per_magnetic_atom": 0}, {"order": "spins opposed in all of the Mn2–W pairs at 2.55 Å, 2/3 of the Mn2–Ti3 pairs at 2.58 Å, none of the Mn1–Mn1 pairs at 2.92 Å and none of the Mn2–Mn2 pairs at 2.96 Å (0.3 μB on Ti)", "energy_meV_per_magnetic_atom": 37}, {"order": "spins opposed in all of the Mn1–Mn1 pairs at 2.92 Å (no moment on Ti, no moment on W and 0.6 to 1.1 μB on only 2/3 of the Mn)", "energy_meV_per_magnetic_atom": 70}]}, "ground_state": {"method": "r²SCAN", "program": "dft", "energy_above_hull_meV_per_atom": 23}, "notes_on_the_results": {"notes": ["By their coarse meshes of k-points, the list's energies can be several meV off.", "The polarisation is averaged over about 0.1 eV, and is negative since it favours the minority spin.", "This is the lowest state found from 78 collinear starts. The list's distances and energies, per Mn, are from rougher runs with fewer k-points, on the structure relaxed from parallel spins. Some spins of a parallel start turned over by themselves, so there is no relaxed parallel state to compare with. The list leaves out further states, from +71 up."]}}